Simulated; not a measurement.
{"property": "ideal tensile strength", "host": "AlSb", "host_structure": "zinc-blende", "load": "tension along [1 1 1]", "series": ["Ideal strengths of zinc-blende AlSb", "The ideal strength of zinc-blende crystals in tension along [1 1 1]"], "definition": "The crystal is stretched along [1 1 1], which is z, with its atoms and the other five stresses relaxed. The x axis is along [1 -1 0]. The ideal strength is the first peak of the true stress against the engineering strain, along a path that keeps the cell's periodicity and the symmetry that the load leaves. It is an upper bound for a crystal with no defects, and real ones usually fail far below it.", "method": "r²SCAN, PBEsol and RPBE each relaxed the crystal and followed its own path, in VASP 6.6.1 (a patched build), in a cell of 2 atoms with 4,096 k-points and Gaussian smearing of 0.1 eV. All values are from plane waves to 600 eV and the PAW datasets Al and Sb_d_GW. Stresses were corrected for the basis's Pulay stress. An optimiser of ours relaxed whatever the load's symmetry leaves free, until what was left should change the stress by about 1% or 0.02 GPa, though a point, even the peak, can be some 6% high where the crystal is about to give way. The highest point was then nudged, within that symmetry, and relaxed again more tightly. A fall of under 2% or 0.03 GPa isn't counted as a peak. The peak is the highest calculated point, so its strain can be off by half a step, and its stress can be about 2% low. HSE06 is a single point at r²SCAN's peak, on 125 k-points. Its stress is the slope of its energy along that path, with r²SCAN's change to the finer mesh added, so it only estimates its own peak. The runs had no spin, and at the highest stress a start from parallel moments found no lower state. r²SCAN's path was tested near its highest stress, and further back if it was unstable there. The test took the phonons by finite displacements (Phonopy), at the 16 wavevectors of a supercell of 32 atoms with 28 k-points, and long waves in every direction from the elastic constants under that stress. It misses instabilities at other wavevectors, and any that has healed by that strain. Wavevectors are in the conventional cell's reciprocal vectors. Gaps are those on the k-mesh. There is no spin–orbit coupling, zero-point motion or temperature.", "known_errors": "On the cases calculated so far, the main method missed its check against published measurements, most of them taken from abstracts or at second hand: the limit in tension should be at least the strength of the best whiskers, nanowires and sheets, and was 2.4 times that at the median of 31 axes. But it was over 10% below in 5, mostly fcc metals along [1 1 0], whose measurements are themselves doubtful. Over all, the order was right in 84% of the pairs whose measurements differ by over 30%. In a sample of cases, a finer k-mesh with less smearing moved most peaks by under 1%, but several metals' by up to 7%. Where a curve pauses, the mesh can also decide whether that pause counts as the first peak, and so change the value severalfold. Single points in a second code, our DFT code, on the same structures gave most peak stresses within 2%, and all over 1 GPa within 6%. Where PBEsol's peak was estimated in the same way as HSE06's, as a test, it missed that functional's own by 1% at the median, but by over 10% in a few cases.", "peak_stress_GPa": {"r2SCAN": 11.1, "PBEsol": 10.8, "RPBE": 8.84, "HSE06": 11.3}, "agreement": "The methods span 2.46 GPa, or 23% of their mean size.", "strain_at_the_peak_percent": {"r2SCAN": 17.5, "PBEsol": 17.5, "RPBE": 16.5}, "how_the_path_ends": {"r2SCAN, PBEsol and RPBE": "The stress passes through a smooth peak."}, "earlier_instability": "In r²SCAN no tested phonon or long wave is clearly unstable at a strain of 15.0%, where the stress is 98% of its highest.", "peak_stress_over_modulus_under_this_load_r2SCAN": 0.111, "unstrained_crystal": {"space_group": "F-43m (216)", "conventional_cell_to_which_the_indices_refer": {"r2SCAN": {"a_ang": 6.176}, "PBEsol": {"a_ang": 6.158}, "RPBE": {"a_ang": 6.276}}, "modulus_under_this_load_from_the_elastic_constants_r2SCAN_GPa": 100, "the_same_from_a_parabola_through_the_path's_first_three_points_r2SCAN_GPa": 100, "structure_r2SCAN": {"cell_ang": [[-2.183, -1.261, 3.566], [2.183, -1.261, 3.566], [0.0, 2.521, 3.566]], "atoms_ang": ["Al 0.000 0.000 0.000", "Sb 0.000 0.000 2.674"]}}, "path_r2SCAN": {"columns": ["strain_percent", "stress_GPa", "energy_meV_per_atom", "volume_change_percent", "strain_along_x_percent", "strain_along_y_percent", "the_Al–Sb_bond_that_stretches_most_ang", "gap_eV"], "rows": ["0.0 | 0.0 | 0.0 | 0.0 | 0.0 | 0.0 | 2.674 | 1.5", "1.0 | 0.99 | 0.9 | 0.6 | -0.2 | -0.2 | 2.689 | 1.47", "2.5 | 2.44 | 5.7 | 1.5 | -0.5 | -0.5 | 2.712 | 1.4", "5.0 | 4.73 | 22.0 | 3.1 | -0.9 | -0.9 | 2.757 | 1.24", "7.5 | 6.81 | 48.1 | 4.9 | -1.2 | -1.2 | 2.808 | 1.05", "10.0 | 8.57 | 82.7 | 6.7 | -1.5 | -1.5 | 2.867 | 0.72", "12.5 | 9.94 | 124.0 | 8.7 | -1.7 | -1.7 | 2.935 | 0.42", "15.0 | 10.8 | 170.2 | 10.9 | -1.8 | -1.8 | 3.016 | 0.2", "17.5 | 11.1 | 218.8 | 13.2 | -1.8 | -1.8 | 3.112 | 0.0", "20.0 | 10.7 | 267.2 | 15.7 | -1.8 | -1.8 | 3.22 | 0.12"]}, "tests_of_stability_r2SCAN": {"columns": ["strain_percent", "lowest_phonon", "stiffness_of_the_softest_long_wave_GPa"], "rows": ["15.0 | 1.75 THz at q = (0, 0.5, -0.5) | 14.8"]}, "path_PBEsol_strain_percent_and_stress_GPa": "0.0 -0.01; 1.0 0.9; 2.5 2.23; 5.0 4.38; 7.5 6.33; 10.0 8.04; 12.5 9.41; 15.0 10.4; 17.5 10.8; 20.0 10.7; 22.5 10.0", "path_RPBE_strain_percent_and_stress_GPa": "0.0 0.0; 1.0 0.85; 2.5 2.09; 5.0 4.03; 7.5 5.73; 10.0 7.14; 12.5 8.17; 15.0 8.76; 16.5 8.84; 17.5 8.82; 18.8 8.62; 20.0 8.29", "at_the_highest_stress_r2SCAN": {"space_group": "R3m (160)", "stresses_xx_yy_zz_yz_xz_xy_GPa_tension_positive": [0.02, 0.02, 11.1, 0.0, 0.0, 0.0], "bonds_in_the_cell_with_their_lengths_unstrained_and_here_ang": ["1 Al–Sb: 2.67 to 3.11", "3 Al–Sb: 2.67 to 2.70"], "structure": {"cell_ang": [[-2.144, -1.238, 4.19], [2.144, -1.238, 4.19], [0.0, 2.475, 4.19]], "atoms_ang": ["Al 0.000 0.000 0.015", "Sb 0.000 0.000 3.127"]}}, "gaps_there_on_HSE06's_mesh_eV": {"HSE06": 0.31, "r2SCAN": 0.09}, "run_times": ["r²SCAN relaxation of the crystal, in VASP (2 atoms): 251 s on 16 vCPUs (AMD EPYC).", "r²SCAN relaxations along the path, in VASP (2 atoms): 1,230 s on 16 vCPUs (AMD EPYC).", "r²SCAN single point at the peak, and a trial of moments, in VASP (2 atoms): 381 s on 16 vCPUs (AMD EPYC).", "HSE06 single point at the peak, in VASP (2 atoms): 651 s on 32 vCPUs (Intel Xeon).", "r²SCAN single point at the peak, in VASP (2 atoms): 25 s on 16 vCPUs (Intel Xeon).", "r²SCAN phonons and stiffness of the unstrained crystal, in VASP (32 atoms): 3,959 s on 32 vCPUs (Intel Xeon).", "r²SCAN phonons and stiffness of the strained crystal, in VASP (32 atoms): 9,885 s on 32 vCPUs (AMD EPYC).", "PBEsol relaxation of the crystal, in VASP (2 atoms): 19 s on 16 vCPUs (AMD EPYC).", "PBEsol relaxations along the path, in VASP (2 atoms): 526 s on 16 vCPUs (AMD EPYC).", "RPBE relaxation of the crystal, in VASP (2 atoms): 33 s on 16 vCPUs (Intel Xeon).", "RPBE relaxations along the path, in VASP (2 atoms): 470 s on 16 vCPUs (Intel Xeon)."]}